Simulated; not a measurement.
{"series": "Thermal ALD from [RuCl2(CO)3]2 and Al(CH3)3", "what_changes": "the film or its face", "about": "These values are gathered from the members' own records, and the series may have further members that aren't given here. A pair of members is compared in the methods that have both. The methods disagree on it if two put it in opposite orders, each by more than any stated margin, and it's otherwise too close to tell if one is within that margin. Signs are counted likewise. A percentage is null where the mean size is within the margin. Agreement between methods doesn't show that they're right.", "quantities": [{"quantity": "the lowest temperature at which the precursor by itself goes on depositing its metal, or a carbide, nitride, oxide or phosphide of it, in K", "methods_and_checks": ["Our own mean-field simulations of thermal ALD on one face of the film, every 25 °C from 50 to 650 °C, with rate constants from plane-wave DFT: rev-vdW-DF2's structures and vibrations, and each functional's single points. Doses are 10 Pa of the precursor for 2 s and 100 Pa of each co-reactant for 10 s. optB88-vdW is close kin to rev-vdW-DF2, and RPBE has no dispersion, which can give a molecule a false barrier to landing. The model has only the film's own surface and buries free carbon only where a quantity says so, so it can miss the decomposition that ends a real window. It assumes that by-products never return, so that an uphill cycle can run, that a dose of Si or B limits itself, and that just one layer of a compound film can react in a cycle, and mixes freely. It also assumes that H and a co-reactant's own species don't crowd the precursor's, though in DFT's layers they do. Many windows rest on that, so a note gives rev-vdW-DF2's value with shared crowding where it differs. Each cycle has its own list of steps, whose choice can change a carbon-bearing precursor's growth hundreds of times, and decide whether there is any. A full layer can jam, since a step's products need their whole size in it, which can give a false lack of growth. Growth can be very sensitive to those sizes: making one residue 7% smaller cut one cycle's a hundredfold, and giving fragments that differ only in H their own sizes, in place of one, moved some onsets by over 200 K, in several functionals alike. Growth counts as the film's where it's near its composition, the precursor doesn't go on depositing with its residues, and no one foreign solid stays favoured, with over one atom a nm² of its foreign elements on the face, through all the doses (in unlimited growth, the precursor's) of the last cycle, or of most of the last ones where they swing. One usually is after some dose, so a real film may be impure. Growth doesn't count as self-limited where a longer dose of the precursor, or of a co-reactant with Al or Zn, was found to raise the deposit steeply, to several layers. All four functionals put every checked deposition from a halide, a carbonyl or RuO4 too far uphill, by about half of its enthalpy's mean size, so a lack of growth, or etching, may be false even where they agree. This model missed our pass mark against published processes (70% of each outcome right, and temperatures within 50 K, better than guessing their median and 75% in order). So did an earlier version, whose cases guided its changes. It ran at its own doses, on flat faces, and is fitted to no case, but wasn't built blind to any. Growth counted, self-limited or not, at any temperature that the paper tried, unless one foreign solid stayed favoured. The figures are rev-vdW-DF2's. Its new cases are too few for a pass. Of 6 processes that grew the metal, it grew it in 3, but all of those are just old cases with one more dose. In 6 that grew an oxide or a nitride, it grew no metal, but nothing else either. For 7 precursors, its temperatures of decomposition were a mean 219 K from the published ones (42% of the absolute temperature; +162 K with its sign), or 120 K (23%; +40 K) if their carbon can become graphite, against 85 K for guessing their median. Many of the published ones are only upper bounds, and one is disputed. On the old cases, which are no test of the changes, it grew the metal in 19 of the 24 that did (RPBE in 4, and rev-vdW-DF2 in 2 if every adsorbate crowds every other), and wrongly in 3 of the 11 that didn't. It was off by 78 K (16%; +58 K) in 18 lowest reported temperatures of growth, against 47 K for guessing, and by 267 K (50%; +255 K) in 8 of decomposition, or 126 K (24%; +37 K) with graphite, against 86 K. Temperatures outside 50 to 650 °C count as those ends, and without graphite 9 of the 15 precursors didn't decompose below 650 °C. Most of the processes that grew the metal burn the ligands of Ru, Rh or Ir, and none confirms the model's growth from a chloride, or of a silicide or an aluminide. The model also missed our pass mark on published processes for Co, Cu, Ni, Pt, W and four nitrides, with no silicide or aluminide among them. They were listed beforehand, but the model was then changed after runs on closely related cycles, and a few weren't calculated. In rev-vdW-DF2 it grew the metal in 13 of 15 that did (7 if every adsorbate crowds every other, and 4 in RPBE), though two of those were only a Cu precursor's own decomposition. The count stayed at 13 until more of nitrogen's steps were added, which made it 14, but that came after these results had been seen, so the gain is no test. It grew the metal in just 2 of 12 more that had been set aside as poorer tests. It grew a conducting nitride in 2 of 10 that did, and only from 450 °C. Of 28 that gave an oxide, another nitride or nothing, it wrongly grew the conductor in 11 (4 with that crowding), and nothing in 14. With O₂ or O₃ as the only co-reactant, all 12 processes of Co, Cu, Ni and W really gave oxides, but it gave the metal in 7. It was off by a mean 122 K (23% of the absolute temperature; +89 K with its sign) in 11 lowest reported temperatures of growth, most of all on the nitrides, against 79 K for guessing their median. In 11 temperatures of decomposition, many only bounds and none on Cu or Ni, it was off by 264 K (51%; +264 K), or 135 K (26%; +84 K) with graphite, against 66 K. Those figures count as 650 °C the 2 that didn't grow below that, and the 7 that didn't decompose (1 with graphite)."], "members": [{"member": "Ru(0001)", "note": "The precursor's carbon has no sink in the model's main runs, so any that stays shuts the face, and limits the growth by assumption. A lack of deposition by the precursor alone, or a window's upper end, is therefore no sign that it's stable. In the other limit, if its carbon can also become graphite with no barrier, which may be too easy, the precursor alone first goes on depositing at 300 °C in rev-vdW-DF2. Only bare C atoms and chains become graphite, so any other fragments can jam the face, and delay that by over 100 K. RuCl3 (which is assumed to be as volatile as RuI3) leaves as fast as its vapour pressure in the model allows at 425 to 475 °C in rev-vdW-DF2; 375 to 550 °C in r²SCAN+rVV10; 425 to 525 °C in optB88-vdW. That rate is an upper bound, and the pressure can be several powers of ten off, so any etching, onset or end of growth there is unsure.", "rev-vdW-DF2": 573.0, "r²SCAN+rVV10": 623.0, "optB88-vdW": 598.0, "RPBE": 623.0}, {"member": "RuAl(100)", "note": "Any metal from the precursor by itself grows at this compound face's rates, though it would soon cover the face, so such growth may be false. The precursor's carbon has no sink in the model's main runs, so any that stays shuts the face, and limits the growth by assumption. A lack of deposition by the precursor alone, or a window's upper end, is therefore no sign that it's stable. In the other limit, if its carbon can also become graphite with no barrier, which may be too easy, the precursor alone first goes on depositing at 475 °C in rev-vdW-DF2. Only bare C atoms and chains become graphite, so any other fragments can jam the face, and delay that by over 100 K.", "rev-vdW-DF2": 748.0, "r²SCAN+rVV10": 798.0, "optB88-vdW": 798.0, "RPBE": 848.0}, {"member": "RuAl(110)", "note": "Any metal from the precursor by itself grows at this compound face's rates, though it would soon cover the face, so such growth may be false. The precursor's carbon has no sink in the model's main runs, so any that stays shuts the face, and limits the growth by assumption. A lack of deposition by the precursor alone, or a window's upper end, is therefore no sign that it's stable. In the other limit, if its carbon can also become graphite with no barrier, which may be too easy, the precursor alone first goes on depositing at 300 °C in rev-vdW-DF2. Only bare C atoms and chains become graphite, so any other fragments can jam the face, and delay that by over 100 K. RuCl3 (which is assumed to be as volatile as RuI3) leaves as fast as its vapour pressure in the model allows at 425 to 525 °C in rev-vdW-DF2; 375 to 625 °C in r²SCAN+rVV10; 425 to 500 °C in optB88-vdW. That rate is an upper bound, and the pressure can be several powers of ten off, so any etching, onset or end of growth there is unsure.", "rev-vdW-DF2": 573.0, "r²SCAN+rVV10": 648.0, "optB88-vdW": 598.0, "RPBE": 523.0}], "agreement": {"margin": 25.0, "all methods but RPBE": {"on_each_member's_sign": {"agree": 3, "disagree": 0}, "on_each_pair's_order": {"agree": 2, "disagree": 0, "too_close_to_tell": 1}}, "all methods": {"on_each_member's_sign": {"agree": 3, "disagree": 0}, "on_each_pair's_order": {"agree": 2, "disagree": 0, "too_close_to_tell": 1}}, "r²SCAN+rVV10 against rev-vdW-DF2": {"on_each_member's_sign": {"agree": 3, "disagree": 0}, "on_each_pair's_order": {"agree": 2, "disagree": 0, "too_close_to_tell": 1}, "mean_difference": 58.3, "mean_absolute_difference_as_percent_of_the_mean_size": 9.2, "mean_absolute_difference_in_changes_between_members_as_percent_of_their_mean_size": 14.3}, "optB88-vdW against rev-vdW-DF2": {"on_each_member's_sign": {"agree": 3, "disagree": 0}, "on_each_pair's_order": {"agree": 2, "disagree": 0, "too_close_to_tell": 1}, "mean_difference": 33.3, "mean_absolute_difference_as_percent_of_the_mean_size": 5.3, "mean_absolute_difference_in_changes_between_members_as_percent_of_their_mean_size": 14.3}, "RPBE against rev-vdW-DF2": {"on_each_member's_sign": {"agree": 3, "disagree": 0}, "on_each_pair's_order": {"agree": 2, "disagree": 0, "too_close_to_tell": 1}, "mean_difference": 33.3, "mean_absolute_difference_as_percent_of_the_mean_size": 10.6, "mean_absolute_difference_in_changes_between_members_as_percent_of_their_mean_size": 85.7}}}, {"quantity": "the lowest temperature at which the precursor by itself goes on depositing if its carbon can also become graphite with no barrier, in K", "methods_and_checks": ["Our own mean-field simulations of thermal ALD on one face of the film, every 25 °C from 50 to 650 °C, with rate constants from plane-wave DFT: rev-vdW-DF2's structures and vibrations, and each functional's single points. Doses are 10 Pa of the precursor for 2 s and 100 Pa of each co-reactant for 10 s. optB88-vdW is close kin to rev-vdW-DF2, and RPBE has no dispersion, which can give a molecule a false barrier to landing. The model has only the film's own surface and buries free carbon only where a quantity says so, so it can miss the decomposition that ends a real window. It assumes that by-products never return, so that an uphill cycle can run, that a dose of Si or B limits itself, and that just one layer of a compound film can react in a cycle, and mixes freely. It also assumes that H and a co-reactant's own species don't crowd the precursor's, though in DFT's layers they do. Many windows rest on that, so a note gives rev-vdW-DF2's value with shared crowding where it differs. Each cycle has its own list of steps, whose choice can change a carbon-bearing precursor's growth hundreds of times, and decide whether there is any. A full layer can jam, since a step's products need their whole size in it, which can give a false lack of growth. Growth can be very sensitive to those sizes: making one residue 7% smaller cut one cycle's a hundredfold, and giving fragments that differ only in H their own sizes, in place of one, moved some onsets by over 200 K, in several functionals alike. Growth counts as the film's where it's near its composition, the precursor doesn't go on depositing with its residues, and no one foreign solid stays favoured, with over one atom a nm² of its foreign elements on the face, through all the doses (in unlimited growth, the precursor's) of the last cycle, or of most of the last ones where they swing. One usually is after some dose, so a real film may be impure. Growth doesn't count as self-limited where a longer dose of the precursor, or of a co-reactant with Al or Zn, was found to raise the deposit steeply, to several layers. All four functionals put every checked deposition from a halide, a carbonyl or RuO4 too far uphill, by about half of its enthalpy's mean size, so a lack of growth, or etching, may be false even where they agree. This model missed our pass mark against published processes (70% of each outcome right, and temperatures within 50 K, better than guessing their median and 75% in order). So did an earlier version, whose cases guided its changes. It ran at its own doses, on flat faces, and is fitted to no case, but wasn't built blind to any. Growth counted, self-limited or not, at any temperature that the paper tried, unless one foreign solid stayed favoured. The figures are rev-vdW-DF2's. Its new cases are too few for a pass. Of 6 processes that grew the metal, it grew it in 3, but all of those are just old cases with one more dose. In 6 that grew an oxide or a nitride, it grew no metal, but nothing else either. For 7 precursors, its temperatures of decomposition were a mean 219 K from the published ones (42% of the absolute temperature; +162 K with its sign), or 120 K (23%; +40 K) if their carbon can become graphite, against 85 K for guessing their median. Many of the published ones are only upper bounds, and one is disputed. On the old cases, which are no test of the changes, it grew the metal in 19 of the 24 that did (RPBE in 4, and rev-vdW-DF2 in 2 if every adsorbate crowds every other), and wrongly in 3 of the 11 that didn't. It was off by 78 K (16%; +58 K) in 18 lowest reported temperatures of growth, against 47 K for guessing, and by 267 K (50%; +255 K) in 8 of decomposition, or 126 K (24%; +37 K) with graphite, against 86 K. Temperatures outside 50 to 650 °C count as those ends, and without graphite 9 of the 15 precursors didn't decompose below 650 °C. Most of the processes that grew the metal burn the ligands of Ru, Rh or Ir, and none confirms the model's growth from a chloride, or of a silicide or an aluminide. The model also missed our pass mark on published processes for Co, Cu, Ni, Pt, W and four nitrides, with no silicide or aluminide among them. They were listed beforehand, but the model was then changed after runs on closely related cycles, and a few weren't calculated. In rev-vdW-DF2 it grew the metal in 13 of 15 that did (7 if every adsorbate crowds every other, and 4 in RPBE), though two of those were only a Cu precursor's own decomposition. The count stayed at 13 until more of nitrogen's steps were added, which made it 14, but that came after these results had been seen, so the gain is no test. It grew the metal in just 2 of 12 more that had been set aside as poorer tests. It grew a conducting nitride in 2 of 10 that did, and only from 450 °C. Of 28 that gave an oxide, another nitride or nothing, it wrongly grew the conductor in 11 (4 with that crowding), and nothing in 14. With O₂ or O₃ as the only co-reactant, all 12 processes of Co, Cu, Ni and W really gave oxides, but it gave the metal in 7. It was off by a mean 122 K (23% of the absolute temperature; +89 K with its sign) in 11 lowest reported temperatures of growth, most of all on the nitrides, against 79 K for guessing their median. In 11 temperatures of decomposition, many only bounds and none on Cu or Ni, it was off by 264 K (51%; +264 K), or 135 K (26%; +84 K) with graphite, against 66 K. Those figures count as 650 °C the 2 that didn't grow below that, and the 7 that didn't decompose (1 with graphite)."], "members": [{"member": "Ru(0001)", "note": "The precursor's carbon has no sink in the model's main runs, so any that stays shuts the face, and limits the growth by assumption. A lack of deposition by the precursor alone, or a window's upper end, is therefore no sign that it's stable. In the other limit, if its carbon can also become graphite with no barrier, which may be too easy, the precursor alone first goes on depositing at 300 °C in rev-vdW-DF2. Only bare C atoms and chains become graphite, so any other fragments can jam the face, and delay that by over 100 K. RuCl3 (which is assumed to be as volatile as RuI3) leaves as fast as its vapour pressure in the model allows at 425 to 475 °C in rev-vdW-DF2; 375 to 550 °C in r²SCAN+rVV10; 425 to 525 °C in optB88-vdW. That rate is an upper bound, and the pressure can be several powers of ten off, so any etching, onset or end of growth there is unsure.", "rev-vdW-DF2": 573.0, "r²SCAN+rVV10": 623.0, "optB88-vdW": 598.0, "RPBE": 623.0}, {"member": "RuAl(100)", "note": "Any metal from the precursor by itself grows at this compound face's rates, though it would soon cover the face, so such growth may be false. The precursor's carbon has no sink in the model's main runs, so any that stays shuts the face, and limits the growth by assumption. A lack of deposition by the precursor alone, or a window's upper end, is therefore no sign that it's stable. In the other limit, if its carbon can also become graphite with no barrier, which may be too easy, the precursor alone first goes on depositing at 475 °C in rev-vdW-DF2. Only bare C atoms and chains become graphite, so any other fragments can jam the face, and delay that by over 100 K.", "rev-vdW-DF2": 748.0, "r²SCAN+rVV10": 798.0, "optB88-vdW": 798.0, "RPBE": 848.0}, {"member": "RuAl(110)", "note": "Any metal from the precursor by itself grows at this compound face's rates, though it would soon cover the face, so such growth may be false. The precursor's carbon has no sink in the model's main runs, so any that stays shuts the face, and limits the growth by assumption. A lack of deposition by the precursor alone, or a window's upper end, is therefore no sign that it's stable. In the other limit, if its carbon can also become graphite with no barrier, which may be too easy, the precursor alone first goes on depositing at 300 °C in rev-vdW-DF2. Only bare C atoms and chains become graphite, so any other fragments can jam the face, and delay that by over 100 K. RuCl3 (which is assumed to be as volatile as RuI3) leaves as fast as its vapour pressure in the model allows at 425 to 525 °C in rev-vdW-DF2; 375 to 625 °C in r²SCAN+rVV10; 425 to 500 °C in optB88-vdW. That rate is an upper bound, and the pressure can be several powers of ten off, so any etching, onset or end of growth there is unsure.", "rev-vdW-DF2": 573.0, "r²SCAN+rVV10": 648.0, "optB88-vdW": 598.0, "RPBE": 523.0}], "agreement": {"margin": 25.0, "all methods but RPBE": {"on_each_member's_sign": {"agree": 3, "disagree": 0}, "on_each_pair's_order": {"agree": 2, "disagree": 0, "too_close_to_tell": 1}}, "all methods": {"on_each_member's_sign": {"agree": 3, "disagree": 0}, "on_each_pair's_order": {"agree": 2, "disagree": 0, "too_close_to_tell": 1}}, "r²SCAN+rVV10 against rev-vdW-DF2": {"on_each_member's_sign": {"agree": 3, "disagree": 0}, "on_each_pair's_order": {"agree": 2, "disagree": 0, "too_close_to_tell": 1}, "mean_difference": 58.3, "mean_absolute_difference_as_percent_of_the_mean_size": 9.2, "mean_absolute_difference_in_changes_between_members_as_percent_of_their_mean_size": 14.3}, "optB88-vdW against rev-vdW-DF2": {"on_each_member's_sign": {"agree": 3, "disagree": 0}, "on_each_pair's_order": {"agree": 2, "disagree": 0, "too_close_to_tell": 1}, "mean_difference": 33.3, "mean_absolute_difference_as_percent_of_the_mean_size": 5.3, "mean_absolute_difference_in_changes_between_members_as_percent_of_their_mean_size": 14.3}, "RPBE against rev-vdW-DF2": {"on_each_member's_sign": {"agree": 3, "disagree": 0}, "on_each_pair's_order": {"agree": 2, "disagree": 0, "too_close_to_tell": 1}, "mean_difference": 33.3, "mean_absolute_difference_as_percent_of_the_mean_size": 10.6, "mean_absolute_difference_in_changes_between_members_as_percent_of_their_mean_size": 85.7}}}, {"quantity": "the width of the film's window of self-limited growth up to 400 °C, in K (25 for each temperature in it)", "methods_and_checks": ["Our own mean-field simulations of thermal ALD on one face of the film, every 25 °C from 50 to 650 °C, with rate constants from plane-wave DFT: rev-vdW-DF2's structures and vibrations, and each functional's single points. Doses are 10 Pa of the precursor for 2 s and 100 Pa of each co-reactant for 10 s. optB88-vdW is close kin to rev-vdW-DF2, and RPBE has no dispersion, which can give a molecule a false barrier to landing. The model has only the film's own surface and buries free carbon only where a quantity says so, so it can miss the decomposition that ends a real window. It assumes that by-products never return, so that an uphill cycle can run, that a dose of Si or B limits itself, and that just one layer of a compound film can react in a cycle, and mixes freely. It also assumes that H and a co-reactant's own species don't crowd the precursor's, though in DFT's layers they do. Many windows rest on that, so a note gives rev-vdW-DF2's value with shared crowding where it differs. Each cycle has its own list of steps, whose choice can change a carbon-bearing precursor's growth hundreds of times, and decide whether there is any. A full layer can jam, since a step's products need their whole size in it, which can give a false lack of growth. Growth can be very sensitive to those sizes: making one residue 7% smaller cut one cycle's a hundredfold, and giving fragments that differ only in H their own sizes, in place of one, moved some onsets by over 200 K, in several functionals alike. Growth counts as the film's where it's near its composition, the precursor doesn't go on depositing with its residues, and no one foreign solid stays favoured, with over one atom a nm² of its foreign elements on the face, through all the doses (in unlimited growth, the precursor's) of the last cycle, or of most of the last ones where they swing. One usually is after some dose, so a real film may be impure. Growth doesn't count as self-limited where a longer dose of the precursor, or of a co-reactant with Al or Zn, was found to raise the deposit steeply, to several layers. All four functionals put every checked deposition from a halide, a carbonyl or RuO4 too far uphill, by about half of its enthalpy's mean size, so a lack of growth, or etching, may be false even where they agree. This model missed our pass mark against published processes (70% of each outcome right, and temperatures within 50 K, better than guessing their median and 75% in order). So did an earlier version, whose cases guided its changes. It ran at its own doses, on flat faces, and is fitted to no case, but wasn't built blind to any. Growth counted, self-limited or not, at any temperature that the paper tried, unless one foreign solid stayed favoured. The figures are rev-vdW-DF2's. Its new cases are too few for a pass. Of 6 processes that grew the metal, it grew it in 3, but all of those are just old cases with one more dose. In 6 that grew an oxide or a nitride, it grew no metal, but nothing else either. For 7 precursors, its temperatures of decomposition were a mean 219 K from the published ones (42% of the absolute temperature; +162 K with its sign), or 120 K (23%; +40 K) if their carbon can become graphite, against 85 K for guessing their median. Many of the published ones are only upper bounds, and one is disputed. On the old cases, which are no test of the changes, it grew the metal in 19 of the 24 that did (RPBE in 4, and rev-vdW-DF2 in 2 if every adsorbate crowds every other), and wrongly in 3 of the 11 that didn't. It was off by 78 K (16%; +58 K) in 18 lowest reported temperatures of growth, against 47 K for guessing, and by 267 K (50%; +255 K) in 8 of decomposition, or 126 K (24%; +37 K) with graphite, against 86 K. Temperatures outside 50 to 650 °C count as those ends, and without graphite 9 of the 15 precursors didn't decompose below 650 °C. Most of the processes that grew the metal burn the ligands of Ru, Rh or Ir, and none confirms the model's growth from a chloride, or of a silicide or an aluminide. The model also missed our pass mark on published processes for Co, Cu, Ni, Pt, W and four nitrides, with no silicide or aluminide among them. They were listed beforehand, but the model was then changed after runs on closely related cycles, and a few weren't calculated. In rev-vdW-DF2 it grew the metal in 13 of 15 that did (7 if every adsorbate crowds every other, and 4 in RPBE), though two of those were only a Cu precursor's own decomposition. The count stayed at 13 until more of nitrogen's steps were added, which made it 14, but that came after these results had been seen, so the gain is no test. It grew the metal in just 2 of 12 more that had been set aside as poorer tests. It grew a conducting nitride in 2 of 10 that did, and only from 450 °C. Of 28 that gave an oxide, another nitride or nothing, it wrongly grew the conductor in 11 (4 with that crowding), and nothing in 14. With O₂ or O₃ as the only co-reactant, all 12 processes of Co, Cu, Ni and W really gave oxides, but it gave the metal in 7. It was off by a mean 122 K (23% of the absolute temperature; +89 K with its sign) in 11 lowest reported temperatures of growth, most of all on the nitrides, against 79 K for guessing their median. In 11 temperatures of decomposition, many only bounds and none on Cu or Ni, it was off by 264 K (51%; +264 K), or 135 K (26%; +84 K) with graphite, against 66 K. Those figures count as 650 °C the 2 that didn't grow below that, and the 7 that didn't decompose (1 with graphite)."], "members": [{"member": "Ru(0001)", "note": "The precursor's carbon has no sink in the model's main runs, so any that stays shuts the face, and limits the growth by assumption. A lack of deposition by the precursor alone, or a window's upper end, is therefore no sign that it's stable. In the other limit, if its carbon can also become graphite with no barrier, which may be too easy, the precursor alone first goes on depositing at 300 °C in rev-vdW-DF2. Only bare C atoms and chains become graphite, so any other fragments can jam the face, and delay that by over 100 K. RuCl3 (which is assumed to be as volatile as RuI3) leaves as fast as its vapour pressure in the model allows at 425 to 475 °C in rev-vdW-DF2; 375 to 550 °C in r²SCAN+rVV10; 425 to 525 °C in optB88-vdW. That rate is an upper bound, and the pressure can be several powers of ten off, so any etching, onset or end of growth there is unsure. At 250 to 325 °C in rev-vdW-DF2; 275 to 375 °C in r²SCAN+rVV10; 200 to 325 °C in optB88-vdW; 250 to 375 °C in RPBE growth counts as unlimited only because it's over 30 atoms a nm². It may be saturated, since one layer of Al can reduce about 70 of a monohalide. At 200 °C in r²SCAN+rVV10; 125 °C in RPBE the cycles don't settle, but swing, and their mean is given. Such swings need the model's uniform layer, and may not be real.", "rev-vdW-DF2": 0.0, "r²SCAN+rVV10": 0.0, "optB88-vdW": 0.0, "RPBE": 0.0}, {"member": "RuAl(100)", "note": "Any metal from the precursor by itself grows at this compound face's rates, though it would soon cover the face, so such growth may be false. The precursor's carbon has no sink in the model's main runs, so any that stays shuts the face, and limits the growth by assumption. A lack of deposition by the precursor alone, or a window's upper end, is therefore no sign that it's stable. In the other limit, if its carbon can also become graphite with no barrier, which may be too easy, the precursor alone first goes on depositing at 475 °C in rev-vdW-DF2. Only bare C atoms and chains become graphite, so any other fragments can jam the face, and delay that by over 100 K. In rev-vdW-DF2 at 350 to 375 °C a dose converts or removes nearly all of the main solid in the one layer within reach, so with a deeper reach it might go on.", "rev-vdW-DF2": 0.0, "r²SCAN+rVV10": 0.0, "optB88-vdW": 0.0, "RPBE": 0.0}, {"member": "RuAl(110)", "note": "Any metal from the precursor by itself grows at this compound face's rates, though it would soon cover the face, so such growth may be false. The precursor's carbon has no sink in the model's main runs, so any that stays shuts the face, and limits the growth by assumption. A lack of deposition by the precursor alone, or a window's upper end, is therefore no sign that it's stable. In the other limit, if its carbon can also become graphite with no barrier, which may be too easy, the precursor alone first goes on depositing at 300 °C in rev-vdW-DF2. Only bare C atoms and chains become graphite, so any other fragments can jam the face, and delay that by over 100 K. RuCl3 (which is assumed to be as volatile as RuI3) leaves as fast as its vapour pressure in the model allows at 425 to 525 °C in rev-vdW-DF2; 375 to 625 °C in r²SCAN+rVV10; 425 to 500 °C in optB88-vdW. That rate is an upper bound, and the pressure can be several powers of ten off, so any etching, onset or end of growth there is unsure. At 150 °C in rev-vdW-DF2; 225 °C in r²SCAN+rVV10; 325 °C in RPBE the cycles don't settle, but swing, and their mean is given. Such swings need the model's uniform layer, and may not be real. In rev-vdW-DF2 at 175 to 400 °C a dose converts or removes nearly all of the main solid in the one layer within reach, so with a deeper reach it might go on.", "rev-vdW-DF2": 0.0, "r²SCAN+rVV10": 0.0, "optB88-vdW": 0.0, "RPBE": 0.0}], "agreement": {"margin": 25.0, "all methods but RPBE": {"on_each_member's_sign": {"agree": 0, "disagree": 0, "too_close_to_tell": 3}, "on_each_pair's_order": {"agree": 0, "disagree": 0, "too_close_to_tell": 3}}, "all methods": {"on_each_member's_sign": {"agree": 0, "disagree": 0, "too_close_to_tell": 3}, "on_each_pair's_order": {"agree": 0, "disagree": 0, "too_close_to_tell": 3}}, "r²SCAN+rVV10 against rev-vdW-DF2": {"on_each_member's_sign": {"agree": 0, "disagree": 0, "too_close_to_tell": 3}, "on_each_pair's_order": {"agree": 0, "disagree": 0, "too_close_to_tell": 3}, "mean_difference": 0.0, "mean_absolute_difference_as_percent_of_the_mean_size": null, "mean_absolute_difference_in_changes_between_members_as_percent_of_their_mean_size": null}, "optB88-vdW against rev-vdW-DF2": {"on_each_member's_sign": {"agree": 0, "disagree": 0, "too_close_to_tell": 3}, "on_each_pair's_order": {"agree": 0, "disagree": 0, "too_close_to_tell": 3}, "mean_difference": 0.0, "mean_absolute_difference_as_percent_of_the_mean_size": null, "mean_absolute_difference_in_changes_between_members_as_percent_of_their_mean_size": null}, "RPBE against rev-vdW-DF2": {"on_each_member's_sign": {"agree": 0, "disagree": 0, "too_close_to_tell": 3}, "on_each_pair's_order": {"agree": 0, "disagree": 0, "too_close_to_tell": 3}, "mean_difference": 0.0, "mean_absolute_difference_as_percent_of_the_mean_size": null, "mean_absolute_difference_in_changes_between_members_as_percent_of_their_mean_size": null}}}]}